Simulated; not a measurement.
{"subject": "Diffusion of C as an interstitial along the (112)[1-10] symmetric tilt boundary of CuAl2 (θ phase)", "series": ["Interstitials diffusing along the (112)[1-10] symmetric tilt boundary of CuAl2 (θ phase), in which the moving element changes", "Diffusion of C as an interstitial along grain boundaries of CuAl2 (θ phase), in which the boundary changes"], "method": "Plane-wave PAW r²SCAN, at a cutoff of 450 eV, with no spin–orbit coupling, zero-point energy, tunnelling or entropy. The periodic cell has 138 sites and one defect, 9.8 Å from its images. Its size is fixed, as are the atoms at its second boundary, 12.1 Å away. The perfect crystal's cell has 96 sites, and meshes that are about as dense. A learned potential proposed the defect's forms and the hops between them, some of several atoms at once, within about 4.5 Å of the boundary. An optimiser of ours then relaxed on r²SCAN's forces the forms that might be lowest, and the forms and saddles of the lowest routes, aiming at 0.03 eV/Å, on 6 k-points and with a Gaussian smearing of 0.25 eV. Those runs had no spin. For some lesser hop it found only a path that stays under the route's top, and no saddle. Hops in which atoms pass from site to site in a ring round the cell, or that take an antisite about half its width from the rest of the defect, were left out. Each relaxed hop was traced from end to end, in steps that move no atom by more than about 1 Å, so a short one may have no points but its ends and its top. No frequencies were calculated. Each energy is a single point on 31 k-points, with a search for lower electronic states, extrapolated from a smearing of 0.15 eV. There the program solves a few k-points and interpolates to the rest, and the search's trials take a coarser mesh. The other methods are such single points on r²SCAN's deciding structures, on 31 k-points, scaled to their own volume of CuAl2: PBEsol (390 eV, lengths × 1.0011) and RPBE (390 eV, lengths × 1.0199). Lengths, charges and moments are r²SCAN's. A route is a chain of hops that carries C on without end, at least partly along the named direction, and its migration barrier is its highest point over that defect's lowest form. Each migration barrier counts from the lowest state in its own cell, so where the boundary binds the mover it can have a higher one than the crystal and still carry more.", "known_errors": "In random cases without a gap, a second search, twice as hard and on another potential, changed the easiest direction's value by 0.03 eV on average (2% of the mean value), and by over 0.1 eV in 4 of 32, and the other direction's by 0.02 eV on average (1% of the mean value), and by over 0.1 eV in 3 of 32. In tests, mostly of metals' grain boundaries, a new search in a cell of about twice the area changed the easiest direction's value by 0.15 eV on average (8% of the mean value), and by over 0.1 eV in 7 of 12, and the other direction's by 0.13 eV on average (6% of the mean value), and by over 0.1 eV in 3 of 11. One ordered boundary or interface at 0 K isn't a real one, which is more disordered and has many routes.", "lab_check": "Too few measurements could be compared to pass or fail our migration barriers in conducting compounds. The mean error of r²SCAN was 1.56 eV for 3 loosely measured activation energies of guests in films of TiN (205% of their size, with all of ours too high). Such measurements disagree widely, and a film may have open gaps between its grains.", "clean_boundary": {"method": "r²SCAN", "crystal": "θ phase", "disorientation_deg": 59.03, "energy_J_m2": 0.232, "excess_volume_A": 0.06, "roomiest_hole_radius_A": 2.33, "roomiest_hole_radius_in_the_bulk_A": 1.85, "repeat_in_coincidence_cells": 2, "found_by": "A search of 14,672 trials on interatomic potentials, ranked by the learned PET-MAD, varied the grains' slide, the boundary's number of atoms and its repeat, at the crystal's composition. r²SCAN relaxed the lowest candidates, and this is the lowest of those that ended soundly, or the simplest that ties with it."}, "doubts": ["Some of these results are doubtful; see the notes after them."], "in_the_perfect_crystal": [{"defect": "C as an interstitial", "searched": {"PET-MAD": {"starts": 31, "forms": 4, "paths": 105}, "r²SCAN": {"forms": 1, "paths": 1, "further_tops_looked_at": 8}}, "forms": [{"form": "A", "C": {"neighbours_A": {"Al": [1.95, 1.95, 1.95, 1.96]}, "next_atom_beyond_those_A": 3.04, "Voronoi_volume_A3": 10.8, "Bader_charge_e": -2.75}, "over_the_lowest_form_eV": {"r²SCAN": 0.0}}], "main_hops": [{"hop": 1, "between_forms": ["A", "A"], "atoms_that_move_A": [["C", 2.4]], "C_at_the_top": {"neighbours_A": {"Al": [1.95, 1.96, 2.09, 2.36, 2.39], "Cu": [2.26, 2.26]}, "next_atom_beyond_those_A": 3.07, "Voronoi_volume_A3": 9.4, "Bader_charge_e": -2.74}, "top_over_its_two_ends_eV": {"r²SCAN": [0.85, 0.85]}, "top_over_the_lowest_form_eV": {"r²SCAN": 0.85}}], "lowest_route_in_any_direction": {"hops_in_a_repeat": 2, "repeat_A": 4.8, "highest_hop": 1, "migration_barrier_eV": {"r²SCAN": 0.85, "PBEsol": 0.72, "RPBE": 0.78}}}], "at_the_boundary": [{"defect": "C as an interstitial", "searched": {"PET-MAD": {"starts": 224, "forms": 114, "paths": 619}, "r²SCAN": {"forms": 24, "paths": 18, "further_tops_looked_at": 10}}, "forms": [{"form": "A", "C": {"height_A": 1.05, "neighbours_A": {"Al": [1.95, 1.96, 2.02, 2.05, 2.07]}, "next_atom_beyond_those_A": 3.02, "Voronoi_volume_A3": 10.3}, "atoms_between_sites": ["C", "Cu"], "host_atoms_well_off_their_sites": 1, "over_the_lowest_form_eV": {"r²SCAN": 0.0}}, {"form": "B", "C": {"height_A": 0.48, "neighbours_A": {"Al": [1.97, 1.99, 1.99, 2.0], "Cu": [2.01]}, "next_atom_beyond_those_A": 3.08, "Voronoi_volume_A3": 10.3}, "over_the_lowest_form_eV": {"r²SCAN": 0.44}}, {"form": "C", "C": {"height_A": 0.6, "neighbours_A": {"Al": [1.98, 2.01, 2.15, 2.16, 2.18], "Cu": [2.04]}, "next_atom_beyond_those_A": 3.25, "Voronoi_volume_A3": 10.0}, "atoms_between_sites": ["C", "Cu"], "over_the_lowest_form_eV": {"r²SCAN": 0.52}}, {"form": "D", "C": {"height_A": 0.96, "neighbours_A": {"Al": [1.96, 1.99, 2.05, 2.15, 2.16], "Cu": [2.22]}, "next_atom_beyond_those_A": 3.04, "Voronoi_volume_A3": 9.4}, "over_the_lowest_form_eV": {"r²SCAN": 0.81}}, {"form": "E", "C": {"height_A": 1.07, "neighbours_A": {"Al": [1.94, 1.98, 2.11, 2.16], "Cu": [2.11, 2.12]}, "next_atom_beyond_those_A": 2.93, "Voronoi_volume_A3": 9.2}, "over_the_lowest_form_eV": {"r²SCAN": 1.06}}, {"form": "F", "C": {"height_A": 1.13, "neighbours_A": {"Al": [1.95, 1.99, 2.0, 2.01], "Cu": [2.0]}, "next_atom_beyond_those_A": 3.04, "Voronoi_volume_A3": 9.8}, "atoms_between_sites": ["C", "Cu"], "host_atoms_well_off_their_sites": 1, "over_the_lowest_form_eV": {"r²SCAN": 1.09}}, {"form": "G", "C": {"height_A": 0.03, "neighbours_A": {"Al": [1.97, 1.99, 2.12, 2.18], "Cu": [2.07, 2.33]}, "next_atom_beyond_those_A": 3.26, "Voronoi_volume_A3": 10.4}, "over_the_lowest_form_eV": {"r²SCAN": 1.54}}], "main_hops": [{"hop": 1, "between_forms": ["F", "D"], "atoms_that_move_A": [["C", 1.77]], "C_at_the_top": {"height_A": 1.16, "neighbours_A": {"Al": [1.97, 1.98, 2.02, 2.05], "Cu": [2.12]}, "next_atom_beyond_those_A": 2.78, "Voronoi_volume_A3": 9.7}, "top_over_its_two_ends_eV": {"r²SCAN": [0.27, 0.55]}, "top_over_the_lowest_form_eV": {"r²SCAN": 1.36}}, {"hop": 2, "between_forms": ["C", "E"], "atoms_that_move_A": [["C", 2.17], ["Cu", 0.86]], "C_at_the_top": {"height_A": 0.1, "neighbours_A": {"Al": [1.94, 2.01, 2.06, 2.34], "Cu": [2.03, 2.4]}, "next_atom_beyond_those_A": 2.8, "Voronoi_volume_A3": 10.2}, "top_over_its_two_ends_eV": {"r²SCAN": [1.0, 0.46]}, "top_over_the_lowest_form_eV": {"r²SCAN": 1.52}}, {"hop": 3, "between_forms": ["B", "G"], "atoms_that_move_A": [["C", 1.64]], "C_at_the_top": {"height_A": 0.03, "neighbours_A": {"Al": [1.97, 1.99, 2.12, 2.18], "Cu": [2.07, 2.33]}, "next_atom_beyond_those_A": 3.26, "Voronoi_volume_A3": 10.4}, "top": "Its higher end, as no barrier was found between the two.", "top_over_its_two_ends_eV": {"r²SCAN": [1.1, 0.0]}, "top_over_the_lowest_form_eV": {"r²SCAN": 1.54}}, {"hop": 4, "between_forms": ["G", "F"], "atoms_that_move_A": [["C", 1.37]], "C_at_the_top": {"height_A": 0.03, "neighbours_A": {"Al": [1.97, 1.99, 2.12, 2.18], "Cu": [2.07, 2.33]}, "next_atom_beyond_those_A": 3.26, "Voronoi_volume_A3": 10.4}, "top": "Its higher end, as no barrier was found between the two.", "top_over_its_two_ends_eV": {"r²SCAN": [0.0, 0.46]}, "top_over_the_lowest_form_eV": {"r²SCAN": 1.54}}], "lowest_route_along_[1-10]": {"hops_in_a_repeat": 11, "repeat_A": {"[1-10]": 8.49, "[11-1]": 4.88}, "highest_hop": 4, "migration_barrier_eV": {"r²SCAN": 1.54, "PBEsol": 1.37, "RPBE": 1.38}}, "lowest_route_along_[11-1]": {"hops_in_a_repeat": 11, "repeat_A": {"[1-10]": 8.49, "[11-1]": 4.88}, "highest_hop": 4, "migration_barrier_eV": {"r²SCAN": 1.54, "PBEsol": 1.37, "RPBE": 1.38}}}], "result": {"in the perfect crystal": {"migration_barrier_eV": {"r²SCAN": 0.85, "PBEsol": 0.72, "RPBE": 0.78}}, "along [1-10]": {"migration_barrier_eV": {"r²SCAN": 1.54, "PBEsol": 1.37, "RPBE": 1.38}}, "along [11-1]": {"migration_barrier_eV": {"r²SCAN": 1.54, "PBEsol": 1.37, "RPBE": 1.38}}, "segregation_energy_eV_negative_if_bound": {"r²SCAN": -0.29, "PBEsol": -0.31, "RPBE": -0.28}, "easiest_top_over_the_lowest_state_in_the_perfect_crystal_eV": {"r²SCAN": 1.25, "PBEsol": 1.07, "RPBE": 1.1}, "easiest_direction_less_the_perfect_crystal_eV": {"r²SCAN": 0.69, "PBEsol": 0.66, "RPBE": 0.61}, "agreement": "The methods agree on the sign. In r²SCAN, PBEsol and RPBE the migration barrier is higher along the boundary. They span 0.08 eV, or 12% of the largest.", "with_the_segregation_energy_counted": {"about": "That difference plus the segregation energy is the change in the activation energy of the flux that this defect carries, while it's dilute and in equilibrium with the perfect crystal. A strongly bound one soon fills its sites, and then gains less. Another defect may carry more.", "easiest_direction_less_the_perfect_crystal_eV": {"r²SCAN": 0.4, "PBEsol": 0.35, "RPBE": 0.33}, "agreement": "The methods agree on the sign. In r²SCAN, PBEsol and RPBE that flux has a higher activation energy along the boundary. They span 0.07 eV, or 18% of the largest."}, "log10_rates": {"about": "The common logarithm of (kT/h) exp(−E/kT), per second, with that migration barrier as E. The prefactor is assumed, and entropies and correlation are left out, so it may be off by a few powers of ten. It's for a defect that is already there.", "at_100_C": {"easiest direction": {"r²SCAN": -7.9, "PBEsol": -5.6, "RPBE": -5.7, "spread": 2.3}, "perfect crystal": {"r²SCAN": 1.4, "PBEsol": 3.2, "RPBE": 2.4, "spread": 1.8}}, "at_400_C": {"easiest direction": {"r²SCAN": 1.6, "PBEsol": 2.9, "RPBE": 2.8, "spread": 1.3}, "perfect crystal": {"r²SCAN": 6.8, "PBEsol": 7.8, "RPBE": 7.3, "spread": 1.0}}}}, "structures": {"of": "C as an interstitial, at the boundary, relaxed in r²SCAN", "cell_A": [[8.4873, 4.8752, 0.0], [0.0, 9.7504, 0.0], [0.0, 0.0, 24.1337]], "boundary_at_z_A": 12.07, "symbols": "Cu Cu Al Al Al Al Cu Cu Cu Cu Al Al Al Al Al Cu Cu Cu Cu Al Al Al Al Al Al Cu Al Al Al Al Cu Al Al Cu Cu Al Al Cu Al Al Al Al Cu Al Cu Al Al Al Cu Cu Al Al Al Al Al Al Cu Cu Al Cu Al Cu Al Al Al Al Al Al Al Al Cu Cu Cu Cu Al Al Al Al Al Al Cu Cu Cu Al Al Al Al Cu Cu Cu Cu Al Al Al Al Al Al Al Al Cu Al Al Cu Cu Al Al Cu Al Al Al Al Cu Al Cu Al Al Al Cu Cu Al Al Al Al Al Al Cu Cu Al Cu Al Cu Al Al Al Al Al Al Al C", "lowest_form_A": [[2.21, 10.49, 0.03], [5.4, 8.66, 0.21], [5.26, 6.21, 0.24], [5.37, 11.35, 0.3], [1.02, 3.48, 0.87], [1.04, 8.43, 1.06], [7.33, 7.24, 1.54], [7.44, 12.09, 1.56], [3.24, 7.19, 1.64], [3.24, 2.31, 1.65], [6.68, 4.68, 1.79], [3.84, 9.62, 1.83], [6.82, 9.65, 1.85], [3.94, 4.65, 1.85], [4.6, 9.84, 22.17], [5.28, 12.27, 22.18], [5.28, 7.36, 22.19], [1.08, 7.25, 22.24], [1.07, 2.35, 22.29], [7.44, 8.48, 22.81], [7.35, 13.24, 23.09], [3.24, 3.05, 23.46], [3.14, 7.98, 23.46], [8.26, 5.86, 23.91], [8.46, 10.73, 23.94], [2.49, 5.52, 24.07], [1.13, 5.88, 2.39], [1.09, 1.11, 2.4], [5.35, 12.13, 3.07], [5.33, 7.3, 3.09], [7.46, 6.04, 3.74], [8.26, 13.33, 3.76], [8.26, 8.42, 3.78], [7.5, 10.93, 3.79], [3.24, 6.01, 3.81], [2.42, 3.54, 3.82], [2.45, 8.41, 3.82], [3.22, 10.9, 3.82], [5.37, 4.73, 4.45], [5.36, 9.62, 4.45], [1.11, 1.22, 5.21], [1.13, 6.1, 5.22], [7.5, 4.82, 5.84], [6.72, 7.26, 5.85], [7.48, 9.71, 5.85], [6.73, 12.16, 5.88], [4.01, 7.26, 5.89], [4.02, 2.39, 5.86], [3.25, 9.69, 5.88], [3.25, 4.83, 5.88], [1.14, 8.45, 6.54], [1.11, 3.58, 6.52], [5.4, 4.89, 7.25], [5.35, 9.79, 7.27], [8.3, 10.98, 7.93], [8.28, 6.12, 7.91], [7.53, 13.37, 7.96], [7.48, 8.51, 7.92], [2.46, 11.0, 7.88], [3.26, 8.5, 7.99], [2.47, 6.08, 7.98], [3.24, 3.64, 7.94], [5.37, 7.23, 8.59], [5.36, 12.14, 8.61], [1.13, 8.47, 9.36], [1.07, 3.7, 9.34], [6.68, 9.86, 9.79], [6.72, 4.91, 9.82], [3.48, 9.81, 10.08], [3.92, 4.78, 10.04], [3.2, 2.49, 10.05], [3.34, 7.16, 10.09], [7.4, 7.32, 10.11], [7.4, 12.21, 10.25], [1.01, 6.02, 10.8], [1.12, 1.63, 11.21], [5.18, 11.52, 11.36], [5.39, 6.48, 11.45], [0.17, 8.68, 11.94], [-0.4, 3.85, 11.98], [5.36, 8.94, 11.59], [6.28, 4.1, 12.09], [3.04, 5.99, 12.3], [2.92, 8.43, 12.28], [3.09, 3.32, 12.35], [7.42, 11.16, 12.98], [7.4, 6.12, 13.34], [1.1, 7.37, 13.75], [1.0, 2.53, 13.62], [5.24, 7.46, 13.69], [5.21, 12.3, 13.7], [1.81, 9.98, 14.08], [4.63, 5.01, 13.89], [1.5, 4.96, 13.83], [4.52, 9.93, 13.82], [7.34, 8.75, 14.57], [7.38, 13.45, 14.53], [3.12, 2.5, 15.15], [3.15, 7.31, 15.19], [1.0, 8.57, 15.91], [0.18, 1.31, 15.94], [0.21, 6.18, 15.9], [1.0, 3.69, 15.87], [5.21, 8.62, 15.86], [6.01, 11.07, 15.86], [5.99, 6.21, 15.9], [5.24, 3.72, 15.9], [3.11, 9.89, 16.57], [3.12, 4.99, 16.55], [7.35, 13.39, 17.33], [7.35, 8.53, 17.32], [0.99, 9.78, 17.97], [1.76, 7.34, 17.98], [1.0, 4.9, 17.95], [1.77, 2.47, 17.96], [4.47, 7.37, 17.97], [4.47, 12.24, 17.97], [5.24, 4.92, 17.98], [5.24, 9.81, 17.97], [7.36, 6.18, 18.61], [7.37, 11.04, 18.61], [3.12, 9.73, 19.38], [3.12, 4.84, 19.38], [0.19, 3.61, 20.01], [0.2, 8.49, 20.04], [0.99, 1.24, 20.04], [0.99, 6.11, 20.03], [6.03, 3.68, 20.05], [5.25, 6.14, 20.05], [6.02, 8.56, 20.06], [5.25, 11.0, 20.07], [3.12, 7.38, 20.69], [3.12, 2.5, 20.7], [7.37, 5.94, 21.39], [7.38, 10.92, 21.41], [1.72, 4.74, 21.92], [1.75, 9.65, 21.94], [4.54, 4.93, 22.08], [1.68, 9.51, 11.02]], "top_of_the_easiest_route_A": [[2.21, 10.49, 0.03], [5.4, 8.66, 0.21], [5.26, 6.21, 0.24], [5.37, 11.35, 0.3], [1.02, 3.48, 0.87], [1.04, 8.43, 1.06], [7.33, 7.24, 1.54], [7.44, 12.09, 1.56], [3.24, 7.19, 1.64], [3.24, 2.31, 1.65], [6.68, 4.68, 1.79], [3.84, 9.62, 1.83], [6.82, 9.65, 1.85], [3.94, 4.65, 1.85], [4.6, 9.84, 22.17], [5.28, 12.27, 22.18], [5.28, 7.36, 22.19], [1.08, 7.25, 22.24], [1.07, 2.35, 22.29], [7.44, 8.48, 22.81], [7.35, 13.24, 23.09], [3.24, 3.05, 23.46], [3.14, 7.98, 23.46], [8.26, 5.86, 23.91], [8.46, 10.73, 23.94], [2.49, 5.52, 24.07], [1.13, 5.88, 2.39], [1.08, 1.11, 2.4], [5.34, 12.12, 3.07], [5.32, 7.28, 3.08], [7.45, 6.02, 3.74], [8.24, 13.31, 3.76], [8.25, 8.41, 3.77], [7.48, 10.92, 3.79], [3.22, 5.99, 3.81], [2.42, 3.52, 3.82], [2.43, 8.39, 3.82], [3.21, 10.88, 3.84], [5.34, 4.72, 4.46], [5.33, 9.6, 4.45], [1.08, 1.18, 5.2], [1.1, 6.06, 5.21], [7.45, 4.8, 5.83], [6.68, 7.25, 5.81], [7.44, 9.7, 5.83], [6.67, 12.13, 5.86], [3.98, 7.21, 5.89], [3.98, 2.34, 5.92], [3.2, 9.66, 5.9], [3.22, 4.77, 5.9], [1.08, 8.4, 6.51], [1.08, 3.53, 6.47], [5.34, 4.83, 7.3], [5.32, 9.76, 7.28], [8.25, 10.96, 7.91], [8.24, 6.1, 7.87], [7.48, 13.34, 7.94], [7.42, 8.48, 7.88], [2.43, 10.89, 8.01], [3.22, 8.42, 7.95], [2.46, 6.02, 7.98], [3.21, 3.56, 8.02], [5.33, 7.18, 8.6], [5.34, 12.07, 8.65], [1.1, 8.47, 9.3], [1.03, 3.76, 9.18], [6.72, 9.79, 9.84], [6.78, 4.95, 9.84], [3.92, 9.62, 9.98], [3.98, 4.75, 10.06], [3.2, 2.3, 10.18], [3.22, 7.2, 10.11], [7.38, 7.38, 10.09], [7.39, 12.18, 10.21], [1.06, 6.08, 10.75], [0.97, 1.16, 10.52], [5.29, 11.4, 11.44], [5.38, 6.67, 11.4], [0.08, 8.73, 11.84], [0.38, 3.64, 11.75], [6.39, 8.95, 12.12], [6.09, 4.14, 12.0], [3.1, 5.86, 12.22], [3.25, 8.32, 12.32], [3.32, 3.32, 12.44], [7.55, 11.12, 12.93], [7.37, 6.2, 13.29], [1.16, 7.47, 13.61], [1.0, 2.66, 13.86], [5.24, 7.48, 13.75], [5.28, 12.32, 13.76], [1.84, 10.2, 13.46], [4.68, 5.06, 13.96], [1.73, 5.07, 13.99], [4.62, 9.97, 13.86], [7.4, 8.82, 14.5], [7.41, 13.49, 14.48], [3.2, 2.54, 15.28], [3.17, 7.37, 15.18], [1.08, 8.65, 15.78], [0.3, 1.3, 15.83], [0.25, 6.26, 15.88], [1.03, 3.76, 15.93], [5.28, 8.66, 15.9], [6.07, 11.12, 15.9], [6.1, 6.26, 15.93], [5.31, 3.77, 15.93], [3.16, 9.91, 16.53], [3.17, 5.07, 16.58], [7.43, 13.43, 17.3], [7.39, 8.57, 17.32], [1.03, 9.81, 17.91], [1.79, 7.38, 17.94], [1.03, 4.95, 17.97], [1.8, 2.5, 17.97], [4.51, 7.41, 17.98], [4.51, 12.27, 17.97], [5.29, 4.96, 17.99], [5.27, 9.84, 17.99], [7.41, 6.22, 18.59], [7.4, 11.09, 18.62], [3.14, 9.74, 19.36], [3.16, 4.87, 19.39], [0.21, 3.63, 20.01], [0.23, 8.51, 19.99], [1.02, 1.24, 20.02], [1.02, 6.13, 20.03], [6.06, 3.69, 20.06], [5.28, 6.16, 20.06], [6.04, 8.58, 20.08], [5.27, 11.03, 20.08], [3.14, 7.4, 20.69], [3.13, 2.51, 20.7], [7.4, 5.93, 21.38], [7.4, 10.93, 21.41], [1.74, 4.75, 21.92], [1.76, 9.66, 21.92], [4.55, 4.93, 22.08], [10.28, 6.97, 12.04]]}, "notes_on_the_results": {"doubts": ["For C as an interstitial, at the boundary: its lowest form also has Cu of the clean cell over 0.7 Å from any site, as when the guest pushes an atom aside or takes its place. The relaxed hops of its routes don't pass that form, so its barriers assume equilibrium between the forms, and leaving it may take more."]}, "run_times": ["search for forms and paths on the learned potential PET-MAD (139 atoms): 7,719 s on 16 vCPUs (AMD EPYC).", "r²SCAN relaxations of forms, paths and saddles in the DFT code, 61 runs (97 to 139 atoms): 67 to 9,215 s each on 8 vCPUs (AMD EPYC, Intel Xeon).", "search for forms and paths on the learned potential PET-MAD, 19 runs (97 to 139 atoms): 6 to 1,502 s each on 8 vCPUs (AMD EPYC, Intel Xeon).", "r²SCAN single point, with a search for lower electronic states, in the DFT code, 9 runs (139 atoms): 29 to 34 s each on one H100.", "PBEsol stresses of the perfect crystal, for its lattice, in the DFT code (6 atoms): 51 s on 16 vCPUs (AMD EPYC).", "PBEsol single point, with a search for lower electronic states, in the DFT code, 3 runs (138 to 139 atoms): 15 to 23 s each on one H100.", "RPBE stresses of the perfect crystal, for its lattice, in the DFT code (6 atoms): 49 s on 16 vCPUs (AMD EPYC).", "RPBE single point, with a search for lower electronic states, in the DFT code, 3 runs (138 to 139 atoms): 16 to 23 s each on one H100.", "r²SCAN single point, with a search for lower electronic states, in the DFT code (138 atoms): 25 s on one H200.", "r²SCAN single point, with a search for lower electronic states, in the DFT code, 3 runs (96 to 97 atoms): 247 to 390 s each on 8 vCPUs (AMD EPYC, Intel Xeon).", "PBEsol single point, with a search for lower electronic states, in the DFT code, 3 runs (96 to 97 atoms): 158 to 239 s each on 8 vCPUs (AMD EPYC).", "RPBE single point, with a search for lower electronic states, in the DFT code, 3 runs (96 to 97 atoms): 126 to 181 s each on 8 vCPUs (AMD EPYC, Intel Xeon)."]}